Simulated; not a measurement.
{"series": "Local modes of C_O–La_Hf(-1) across hosts", "what_changes": "the host", "about": "These values are gathered from the members' own records, and the series may have further members that aren't given here. A pair of members is compared in the methods that have both. The methods disagree on it if two put it in opposite orders, each by more than any stated margin, and it's otherwise too close to tell if one is within that margin. Signs are counted likewise. A percentage is null where the mean size is within the margin. Agreement between methods doesn't show that they're right.", "quantities": [{"quantity": "the harmonic wavenumber of the highest local vibrational mode of the defect's light atoms and their neighbours, in cm⁻¹", "methods_and_checks": ["Plane-wave PAW DFT in VASP, by finite displacements, in cells of 64 to 224 sites. Each method relaxes the defect itself, on one fixed lattice. A mode counts as local only outside the host's phonon bands, so a defect with none may still vibrate faster than one whose mode lies in a gap between them. Another method's value is for the mode that is highest in r²SCAN, though it may not be that method's own highest. It's r²SCAN's value times their ratio, which may be from a smaller cell or fewer k-points. A small v is a vacancy. For modes of heavier atoms, r²SCAN passed a check against 45 measured lines in semiconductors, with none in an oxide. It found no mode for one. Its harmonic values of the rest were 2.0% off on average and 9% at worst, and its changes between defects in one host were 8% off, with the right sign in 269 of the 270 that were over 3%. HSE06 was about 2% off, and PBEsol and RPBE 3 to 4% too low."], "members": [{"member": "Hf₀.₅Zr₀.₅O₂ in hafnia's polar orthorhombic form, with Hf and Zr in alternate (001) planes", "note": "In r²SCAN it lies 10% above the host's phonon bands. The light atom with the largest share is C (85%), which is nearest to O at 1.55 Å and Zr at 2.12 Å.", "r²SCAN": 862.0, "HSE06": 871.0, "PBEsol": 841.0, "RPBE": 851.0}, {"member": "monoclinic HfO₂", "note": "In r²SCAN it lies 8% above the host's phonon bands. The light atom with the largest share is C (84%), which is nearest to O at 1.57 Å and Hf at 2.08 Å.", "r²SCAN": 886.0, "HSE06": 887.0, "PBEsol": 870.0, "RPBE": 878.0}, {"member": "polar orthorhombic HfO₂", "note": "In r²SCAN it lies 12% above the host's phonon bands. The light atom with the largest share is C (87%), which is nearest to O at 1.58 Å and Hf at 2.11 Å.", "r²SCAN": 879.0, "HSE06": 882.0, "PBEsol": 859.0, "RPBE": 870.0}], "agreement": {"margin": 10.0, "all methods": {"on_each_member's_sign": {"agree": 3, "disagree": 0}, "on_each_pair's_order": {"agree": 2, "disagree": 0, "too_close_to_tell": 1}}, "HSE06 against r²SCAN": {"on_each_member's_sign": {"agree": 3, "disagree": 0}, "on_each_pair's_order": {"agree": 2, "disagree": 0, "too_close_to_tell": 1}, "mean_difference": 4.33, "mean_absolute_difference_as_percent_of_the_mean_size": 0.5, "mean_absolute_difference_in_changes_between_members_as_percent_of_their_mean_size": 33.3}, "PBEsol against r²SCAN": {"on_each_member's_sign": {"agree": 3, "disagree": 0}, "on_each_pair's_order": {"agree": 2, "disagree": 0, "too_close_to_tell": 1}, "mean_difference": -19.0, "mean_absolute_difference_as_percent_of_the_mean_size": 2.2, "mean_absolute_difference_in_changes_between_members_as_percent_of_their_mean_size": 20.8}, "RPBE against r²SCAN": {"on_each_member's_sign": {"agree": 3, "disagree": 0}, "on_each_pair's_order": {"agree": 2, "disagree": 0, "too_close_to_tell": 1}, "mean_difference": -9.33, "mean_absolute_difference_as_percent_of_the_mean_size": 1.1, "mean_absolute_difference_in_changes_between_members_as_percent_of_their_mean_size": 12.5}}}]}